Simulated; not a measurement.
{"formula": "Ca3La4O9", "space_group": "R3", "property": "surface energy and band edges", "of": {"face": "(1 0 -1 1)", "terminations": ["O, with Ca at 0.30 Å and O at 0.56 Å beneath it as cut", "O, with Ca at 0.12 Å, O at 0.39 Å, La at 0.77 Å, O at 1.09 Å, La at 1.43 Å, O at 1.80 Å, Ca at 2.08 Å, O at 2.19 Å, O at 2.68 Å and La at 2.97 Å beneath it as cut"]}, "method": {"name": "r²SCAN on a slab", "program": "dft"}, "notes": ["The cut breaks 11.0 La–O (2.34 to 2.92 Å) and 7.3 Ca–O (2.29 to 2.85 Å) bonds per nm², for the two new faces together.", "The slab's two sides differ, so its energy and stress are their means, and any pair of numbers is in the order of the terminations.", "The slab is bare and stoichiometric. A learned potential (PET-OMat) chose its cut.", "The remaining notes are on the crystal's structure and ground state.", "The gap in r²SCAN is typically 20 to 30% too narrow, by our tests."], "caution": "Some of these results are doubtful; see the notes after them.", "values": {"mean_surface_energy_J_per_m2": null, "ionisation_energy_eV": null, "electron_affinity_eV": null}, "structure": {"cell": {"a": 6.029, "c": 26.612}, "sites": [["Ca", "3a", 0, 0, 0], ["Ca", "3a", 0, 0, 0.1808], ["Ca", "3a", 0, 0, 0.5635], ["La", "3a", 0, 0, 0.3064], ["La", "3a", 0, 0, 0.4365], ["La", "3a", 0, 0, 0.7376], ["La", "3a", 0, 0, 0.8722], ["O", "9b", 0.0229, 0.6668, 0.036], ["O", "9b", 0.0269, 0.3381, 0.9225], ["O", "9b", 0.0233, 0.6948, 0.4857]], "relaxed_in": "r²SCAN", "starting_structure": "a guess, made by putting other elements into a known structure and scaling its cell", "slab": {"atoms": 48, "thickness_A": 15.4, "surface_cell": {"a": 6.03, "b": 9.53, "gamma": 108.4}}}, "ground_state": {"method": "r²SCAN", "program": "dft", "energy_above_hull_meV_per_atom": 186, "magnetic_order": "none"}, "notes_on_the_results": {"notes": ["Those differ slightly, which adds to the error of any difference between the runs, and can by itself fail a check.", "As cut, the slab has an electric field inside, from a polar cut or from charge that passes between its sides, and it wasn't relaxed. Another termination of this face needn't have one. Such a field tilts a slab's levels, and makes its energy depend on its thickness. So its figures are unreliable, and none is given as a value.", "The remaining notes are on the crystal's structure and ground state.", "The crystal's relaxation moved far from the starting structure."], "on_the_method": {"known_error": "None applies, since it gives no value."}}, "run_times": {"this_property": ["The learned potential PET-OMat, first guess at the structure, which DFT may not use (16 atoms): 8 s on 4 vCPUs (Intel Xeon).", "The learned potential PET-OMat, screening and relaxations of candidate slabs, 5 runs (at most 128 atoms): from 2.1 min (1 face) to 18 min (15 faces) on 16 vCPUs (AMD EPYC), summing to 32 min.", "r²SCAN single point, 2 runs (48 atoms, cell with vacuum): 57 s (16 k-points) and 2.9 min (81 k-points) on 16 vCPUs (AMD EPYC).", "r²SCAN single point, 5 runs (16 atoms): from 22 s (48 k-points) to 28 s (60 k-points) on 4 vCPUs (AMD EPYC), summing to 2.0 min.", "r²SCAN single point, 17 runs: from 10 s (32 atoms, 24 k-points) to 8.6 min (80 atoms, 54 k-points, cell with vacuum) on 16 vCPUs (AMD EPYC), summing to 37 min.", "r²SCAN relaxation in a fixed cell, 3 runs (cell with vacuum): from 97 s (96 atoms, 3 k-points, 8 steps) to 4.8 min (144 atoms, 3 k-points, 13 steps) on 16 vCPUs (AMD EPYC), summing to 8.6 min.", "r²SCAN single point with band energies (144 atoms, 4 k-points, bands at 11 k-points, cell with vacuum): 4.5 min on 16 vCPUs (AMD EPYC).", "r²SCAN single point with band energies, 2 runs (16 atoms, bands at 1 k-point): 8 s (32 k-points) and 8 s (25 k-points) on 4 vCPUs (AMD EPYC).", "HSE06 single point with band energies (16 atoms, 25 k-points, bands at 2 k-points): 23 s on 16 vCPUs (AMD EPYC).", "Together these used 23 vCPU-hours.", "These runs were for 8 cuts of its faces together."]}}